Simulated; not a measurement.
{"material": "Fd-3m TiW(100) [bcc (100)] on P-3m1 HfS₂(0001)", "family": "metals on semiconductors and insulators", "design": {"substrate": "HfS2", "film": "TiW", "fit": 1}, "method": "One abrupt interface between two stoichiometric slabs in vacuum, at 0 K, with the film strained to the substrate. Indices are on the axes of each space group's standard setting. Each crystal was relaxed beforehand in r²SCAN+rVV10 in VASP. The learned potential PET-MAD ranked its faces and endings, and with D3 chose the arrangement, and but for magnetic metals and some other magnets set the film's thinning and inner displacements and each slab's far face, which DFT holds as they are. r²SCAN+rVV10 in our DFT code (PAW, 480 eV, dipole correction) relaxed up to 6 Å on each side of the interface, and the same atoms of each slab alone, for up to three pairs of endings. The values are those of the pair with the highest work of separation less the cost of its two cuts, which is the potential's less what the bare slabs gain in DFT. Band edges are those of the unstrained bulk crystals in HSE06, plus any spin–orbit shift from r²SCAN in VASP, lined up by the atoms' potentials in each slab's middle, and followed to the interface along any field there.", "check_against_measurements": {"summary": "The barriers were compared with published measurements on 249 pairs, whatever face was measured and with a pair's two barriers related by its measured gap, and were 0.45 eV off for electrons and 0.53 for holes (root mean square), with the largest misses on wide gaps. Their differences between two substrates under one metal beat predicting none, though for electrons only narrowly without the gaps of over 5 eV, but those between two metals on one substrate didn't: they were 0.44 eV off against 0.38, though 70% of those measured at 0.2 eV or more had the right sign. The works were compared with those of 62 pairs, mostly from liquid drops on ceramics or glass and then raised by 28% (the median by which the solid metals' calculated surface energies exceed their liquids' measured surface tensions), and were 0.76 J/m² too high on average, most of all on nitrides, SiC and diamond, and their differences were worse than predicting none (1.04 against 0.54 J/m²). The dipole is unchecked. Where two metals' barriers were calculated to differ by 0.65 eV or more, the measured difference was typically a third of that, so a ranking of metals is the calculation's, and may not hold in real contacts. The 25 electron barriers that were calculated at 0.6 eV or less, with 1.5 eV or more for holes, were 0.5 eV too low on average. About a fifth of the library was added after this comparison: most of its magnets, ordered alloys and semimetals, every crystal of over 24 atoms, and those with Pr, Nd or a noble gas. Eleven electron barriers with those metals, seven of them Cr's, were then 0.77 eV off, or 0.43 without Cr on BN, which was 2.2 eV too low. Three more were stopped unfinished.", "properties": {"electron barrier": {"bar": "missed, with an error in a change of substrate of 0.63 eV, against a bar of 0.40 and 1.31 for predicting no change", "least_change_taken_as_resolved": "0.65 eV"}, "hole barrier": {"bar": "missed, with an error in a change of substrate of 0.80 eV, against a bar of 0.40 and 1.71 for predicting no change", "least_change_taken_as_resolved": "0.8 eV"}}, "failed": {"a barrier's change between two metals on one substrate": "an error of 0.44 eV, against a bar of 0.40 and 0.38 for predicting no change", "work of separation": "an error in a change of 1.04 J/m², against a bar of 0.45 and 0.54 for predicting no change"}}, "known_limit": "Against measurements of liquid metals on crystals with a gap, this method's works of separation did worse than predicting no change. They are those of ideal, clean faces, and can be many times the measured ones, above all on diamond, SiC and nitrides.", "warnings": ["TiW is a small ordered cell, which stands for a crystal whose mixed atoms are usually disordered.", "Nothing tests how far the two crystals would react in time, or whether this interface could be grown. Other faces, endings or oxygen contents can give very different values."], "caution": "Some of these results are doubtful; see the notes after them.", "substrate": {"formula": "HfS2", "space_group": "P-3m1", "lattice_lengths_A": [3.63, 3.63, 5.885], "face": "(0001)", "cells_in_the_ending": 1, "outer_planes_before_relaxing": "S, Hf at 1.4 Å, S at 2.9 Å", "on_the_relaxed_bare_face": "each element's outermost atom lies at a depth of 0.0 Å for S and 1.4 Å for Hf", "hse06_gap_eV": 1.85, "r2scan_rvv10_gap_without_spin_orbit_coupling_eV": 1.33, "spin_orbit_coupling_included": true, "bare_ionisation_energy_eV": 6.81, "bare_electron_affinity_eV": 4.96}, "film": {"formula": "TiW", "space_group": "Fd-3m", "lattice_lengths_A": [6.341, 6.341, 6.341], "face": "(100)", "cells_in_the_ending": 1, "outer_planes_before_relaxing": "TiW, TiW at 1.6 Å", "on_the_relaxed_bare_face": "each element's outermost atom lies at a depth of 0.0 Å for Ti and 0.2 Å for W", "note": "The lattice lengths are the unstrained crystal's, and the bare levels the strained film's.", "bare_work_function_eV": 4.06}, "fit": "3 cells of TiW(100) on 5 of HfS₂(0001), with [001] along [1-100], in 57.1 Å² and 108 atoms; the film is strained by −0.9% and −4.6% in the plane and +3.4% along its normal", "values": {"electron_barrier_eV": 0.27, "hole_barrier_eV": 1.58, "work_of_separation_J_per_m2": 2.02, "shortest_distance_across_A": 2.3, "interface_dipole_eV": -1.17}, "standard_errors": {"electron_barrier_eV": 0.2, "hole_barrier_eV": 0.2, "interface_dipole_eV": 0.2}, "definitions": {"electron_barrier_eV": "The substrate's conduction edge less the Fermi level.", "hole_barrier_eV": "The Fermi level less the substrate's valence edge.", "work_of_separation_J_per_m2": "The energy to part the interface into two relaxed slabs, with the film still strained.", "shortest_distance_across_A": "The shortest distance between an atom of the substrate and one of the film.", "interface_dipole_eV": "How far joining raises the film's levels against the substrate's, from where a common vacuum level puts them.", "standard_errors": "Rough allowances for tied endings, a field in a slab, charge in r²SCAN's bands or a semimetal's gap on the k-mesh. They aren't statistical, and leave out the method's own error."}, "search": ["the learned potential PET-MAD, with D3's dispersion, relaxed 32 placings, and has a work of separation of 2.37 J/m² for this one", "HfS₂ ends, before relaxing and in one cell of its face, in S, Hf at 1.4 Å, S at 2.9 Å", "TiW ends, before relaxing and in one cell of its face, in TiW, TiW at 1.6 Å", "TiW's indices are on its ordered cell's axes, and its (100) is the (100) face of its parent bcc"], "other_endings": [], "bonding": "shortest distance across 2.30 Å (Ti–S, the film's atom first); contacts within 1.17 times their covalent radii and 0.7 Å of both atoms' shortest: Ti–S 17.5 per nm² at 2.30–2.96 Å, W–S 14.0 per nm² at 2.40–2.75 Å, Ti–Hf 1.8 per nm² at 3.06 Å, W–Hf 1.8 per nm² at 3.09 Å", "structure": {"cell_A": [[0.0, 6.287, 0.0], [-9.075, -3.144, 0.0], [0.0, 0.0, 48.0]], "symbols": "S Hf S S Hf S S Hf S S Hf S S Hf S S Hf S S Hf S S Hf S S Hf S S Hf S S Hf S S Hf S S Hf S S Hf S S Hf S S Hf S S Hf S S Hf S S Hf S S Hf S Ti W Ti W Ti W Ti W Ti W Ti W Ti W Ti W Ti W Ti W Ti W Ti W Ti W Ti W Ti W Ti W Ti W Ti W Ti W Ti W Ti W Ti W Ti W Ti W", "substrate_atoms": 60, "positions_from_the_learned_potential_A": [[-5.45, 1.04, 7.21], [-7.27, -0.01, 8.65], [-7.26, 2.09, 10.08], [-5.44, 1.05, 13.09], [-7.26, 0.0, 14.53], [-7.26, 2.1, 15.97], [-5.44, 1.05, 18.98], [-7.26, 0.0, 20.41], [-7.26, 2.1, 21.85], [-5.58, 1.03, 24.8], [-7.32, 0.01, 26.42], [-7.02, 2.21, 27.93], [-1.82, 1.04, 7.21], [-3.64, -0.01, 8.65], [-3.63, 2.09, 10.08], [-1.81, 1.05, 13.09], [-3.63, 0.0, 14.53], [-3.63, 2.1, 15.97], [-1.81, 1.05, 18.98], [-3.63, 0.0, 20.41], [-3.63, 2.1, 21.85], [-1.66, 1.0, 24.77], [-3.62, 0.12, 26.03], [-3.64, 2.12, 27.83], [-3.63, 4.18, 7.21], [-5.45, 3.13, 8.65], [-5.45, -1.06, 10.08], [-3.63, 4.19, 13.09], [-5.44, 3.14, 14.53], [-5.44, -1.05, 15.97], [-3.63, 4.19, 18.98], [-5.44, 3.14, 20.41], [-5.44, -1.05, 21.85], [-3.61, 4.21, 24.68], [-5.42, 3.16, 26.06], [-5.28, -1.04, 27.52], [-7.26, -2.1, 7.21], [-0.01, 6.27, 8.65], [-0.0, 2.09, 10.08], [-7.26, -2.1, 13.09], [0.0, 0.0, 14.53], [-0.0, 2.1, 15.97], [-7.26, -2.1, 18.98], [0.0, 0.0, 20.41], [-0.0, 2.1, 21.85], [-7.33, -2.05, 24.92], [-9.03, 3.15, 26.44], [-0.23, 2.17, 27.97], [-0.0, 4.18, 7.21], [-1.82, 3.13, 8.65], [-1.82, 5.23, 10.08], [-0.0, 4.19, 13.09], [-1.81, 3.14, 14.53], [-1.81, 5.24, 15.97], [-0.0, 4.19, 18.98], [-1.81, 3.14, 20.41], [-1.81, 5.24, 21.85], [-9.01, 1.09, 24.91], [-1.82, 3.1, 26.07], [-1.98, 5.16, 27.51], [-0.61, 5.27, 40.79], [-6.65, 2.13, 40.53], [-8.17, -2.59, 39.11], [-8.17, 0.56, 39.1], [-6.66, 2.13, 37.49], [-0.61, 5.27, 37.46], [-8.17, 0.56, 35.84], [-8.17, -2.58, 35.84], [-0.61, 5.28, 34.22], [-6.65, 2.13, 34.23], [-8.17, -2.58, 32.58], [-8.17, 0.57, 32.59], [-6.64, 2.12, 31.04], [-0.61, 5.29, 30.97], [-8.18, 0.63, 29.36], [-8.16, -2.57, 29.47], [-6.66, -1.02, 40.79], [-3.63, -1.01, 40.53], [-5.14, 0.56, 39.11], [-5.14, 3.7, 39.1], [-3.63, -1.01, 37.49], [-6.65, -1.01, 37.46], [-5.14, 3.7, 35.84], [-5.14, 0.56, 35.84], [-6.65, -1.01, 34.22], [-3.63, -1.02, 34.22], [-5.14, 0.54, 32.57], [-5.14, 3.7, 32.58], [-3.63, -1.02, 30.9], [-6.65, -1.01, 30.98], [-5.19, 3.61, 29.24], [-5.16, 0.55, 29.36], [-3.63, 2.13, 40.79], [-0.6, 2.13, 40.53], [-2.12, 3.7, 39.11], [-2.12, 0.56, 39.1], [-0.61, 2.13, 37.49], [-3.63, 2.13, 37.46], [-2.12, 0.56, 35.84], [-2.12, 3.7, 35.84], [-3.63, 2.12, 34.22], [-0.61, 2.13, 34.22], [-2.13, 3.69, 32.56], [-2.12, 0.54, 32.57], [-0.62, 2.14, 31.01], [-3.64, 2.1, 30.97], [-2.05, 0.56, 29.14], [-2.13, 3.57, 29.37]], "relaxed_positions_A": [[-5.45, 1.04, 7.21], [-7.27, -0.01, 8.65], [-7.26, 2.09, 10.08], [-5.44, 1.05, 13.09], [-7.26, 0.0, 14.53], [-7.26, 2.1, 15.97], [-5.44, 1.05, 18.98], [-7.26, 0.0, 20.41], [-7.26, 2.1, 21.85], [-5.6, 1.0, 24.87], [-7.37, -0.07, 26.56], [-6.94, 2.19, 28.03], [-1.82, 1.04, 7.21], [-3.64, -0.01, 8.65], [-3.63, 2.09, 10.08], [-1.81, 1.05, 13.09], [-3.63, 0.0, 14.53], [-3.63, 2.1, 15.97], [-1.81, 1.05, 18.98], [-3.63, 0.0, 20.41], [-3.63, 2.1, 21.85], [-1.63, 1.01, 24.77], [-3.57, 0.12, 26.02], [-3.66, 2.13, 27.83], [-3.63, 4.18, 7.21], [-5.45, 3.13, 8.65], [-5.45, -1.06, 10.08], [-3.63, 4.19, 13.09], [-5.44, 3.14, 14.53], [-5.44, -1.05, 15.97], [-3.63, 4.19, 18.98], [-5.44, 3.14, 20.41], [-5.44, -1.05, 21.85], [-3.58, 4.15, 24.71], [-5.42, 3.15, 26.06], [-5.23, -1.02, 27.5], [-7.26, -2.1, 7.21], [-0.01, 6.27, 8.65], [-0.0, 2.09, 10.08], [-7.26, -2.1, 13.09], [0.0, 0.0, 14.53], [0.0, 2.1, 15.97], [-7.26, -2.1, 18.98], [0.0, 0.0, 20.41], [0.0, 2.1, 21.85], [-7.34, -2.08, 24.98], [-9.07, 3.19, 26.53], [-0.29, 2.18, 28.09], [-0.0, 4.18, 7.21], [-1.82, 3.13, 8.65], [-1.82, 5.23, 10.08], [0.0, 4.19, 13.09], [-1.81, 3.14, 14.53], [-1.81, 5.24, 15.97], [0.0, 4.19, 18.98], [-1.81, 3.14, 20.41], [-1.81, 5.24, 21.85], [-8.97, 1.1, 25.0], [-1.75, 3.08, 26.15], [-2.03, 5.15, 27.54], [-0.63, 5.27, 40.79], [-6.68, 2.13, 40.53], [-8.19, -2.59, 39.12], [-8.19, 0.56, 39.11], [-6.68, 2.13, 37.5], [-0.63, 5.27, 37.47], [-8.2, 0.56, 35.85], [-8.19, -2.58, 35.85], [-0.64, 5.28, 34.22], [-6.68, 2.13, 34.22], [-8.18, -2.57, 32.57], [-8.2, 0.57, 32.56], [-6.66, 2.13, 30.98], [-0.64, 5.3, 30.98], [-8.22, 0.66, 29.41], [-8.18, -2.55, 29.44], [-6.68, -1.01, 40.79], [-3.65, -1.01, 40.53], [-5.17, 0.56, 39.12], [-5.17, 3.7, 39.11], [-3.66, -1.01, 37.5], [-6.68, -1.01, 37.47], [-5.17, 3.7, 35.85], [-5.17, 0.56, 35.85], [-6.68, -1.01, 34.21], [-3.66, -1.01, 34.21], [-5.16, 0.55, 32.55], [-5.17, 3.71, 32.56], [-3.66, -1.01, 30.91], [-6.67, -0.99, 30.97], [-5.17, 3.67, 29.19], [-5.14, 0.58, 29.33], [-3.66, 2.13, 40.79], [-0.63, 2.13, 40.53], [-2.14, 3.7, 39.12], [-2.14, 0.56, 39.11], [-0.63, 2.13, 37.5], [-3.66, 2.13, 37.47], [-2.15, 0.56, 35.85], [-2.14, 3.7, 35.85], [-3.66, 2.13, 34.2], [-0.63, 2.13, 34.22], [-2.16, 3.7, 32.55], [-2.14, 0.55, 32.56], [-0.65, 2.14, 30.96], [-3.66, 2.1, 30.98], [-2.07, 0.58, 29.07], [-2.2, 3.59, 29.39]], "largest_force_eV_per_A": 0.044}, "notes_on_the_results": {"warnings": ["The Fermi level has reached r²SCAN's own conduction band, whose carriers hold it back, so the barriers are less sure. The edges are read just behind the relaxed atoms."]}, "run_times": ["structure search with the learned potential PET-MAD and D3 (108 atoms): 154 s on 16 vCPUs (Intel Xeon).", "r²SCAN+rVV10 potentials and edges of a bulk crystal in our DFT code (3 atoms): 5 s on 16 vCPUs (AMD EPYC).", "HSE06 band edges of a bulk crystal in our DFT code (3 atoms): 8 s on 16 vCPUs (AMD EPYC).", "r²SCAN+rVV10 relaxation of a slab in our DFT code, 3 runs (48 to 108 atoms): 33 to 840 s each on 16 vCPUs (AMD EPYC, Intel Xeon).", "r²SCAN+rVV10 single point of a slab in our DFT code, 3 runs (48 to 108 atoms): 62 to 717 s each on 16 vCPUs (AMD EPYC, Intel Xeon)."]}